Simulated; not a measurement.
{"formula": "Na2CdO2", "space_group": "P2_1/c", "property": "effective masses", "method": {"name": "r²SCAN without spin–orbit coupling or phonons, as the bare bands' conductivity masses, averaged over each edge's carriers at 300 K", "program": "The DFT code and BoltzTraP2 26.3.1", "known_error": "We have no test on bands as narrow as its holes', whose masses depend strongly on the functional, and whose real carriers often hop as small polarons, while in our tests the electrons' masses of 12 semiconductors were 8% off HSE06's."}, "notes": ["A carrier's mass is the harmonic mean over directions.", "The distance to the next band is the least at one k-point, among the states within 0.1 eV of the edge.", "Coordinates of k are in the reciprocal axes of the conventional cell.", "The remaining notes are on the crystal's structure and ground state.", "The gap of an oxide of Zn, Cd, In or tetravalent Sn in r²SCAN is often half the real one."], "caution": "The crystal's structure or ground state is in some doubt; see the notes after the results.", "structure": {"cell": {"a": 8.243, "b": 6.346, "c": 5.791, "beta": 88.98}, "sites": [["Na", "4e", 0.0013, 0.2519, 0.0069], ["Na", "4e", 0.3521, 0.6301, 0.9589], ["Cd", "4e", 0.3411, 0.1053, 0.9003], ["O", "4e", 0.1335, 0.5167, 0.237], ["O", "4e", 0.4611, 0.1242, 0.2292]], "relaxed_in": "r²SCAN", "starting_structure": "a guess, made by putting other elements into another crystal's structure, and relaxing or resizing it with learned potentials"}, "values": {"electron_mass_mₑ": 0.36, "electron_masses_by_direction_mₑ": {"at 21° from [101]": 0.29, "along b": 0.39, "along [10−1]": 0.4}, "electron_density_of_states_mass_mₑ": 0.35, "effective_density_of_conduction_states_at_300_K_per_cm3": 5.2e+18, "conduction_bottom_at": "Γ", "distance_to_the_next_conduction_band_eV": 2.16, "hole_mass_mₑ": 4.1, "hole_masses_by_direction_mₑ": {"at 4° from c": 2.1, "along b": 4.8, "at 4° from the normal to the bc plane": 25}, "hole_density_of_states_mass_mₑ": 5.7, "effective_density_of_valence_states_at_300_K_per_cm3": 3.5e+20, "valence_top_at": "zone-boundary point k = (0.5, 0, 0)", "distance_to_the_next_valence_band_eV": 0.0}, "ground_state": {"method": "r²SCAN", "program": "dft", "energy_above_hull_meV_per_atom": 37, "magnetic_order": "none"}, "notes_on_the_results": {"notes": ["The remaining notes are on the crystal's structure and ground state.", "The crystal lies 37 meV per atom above another structure of this formula, one from our own calculations in space group C2/c."]}, "run_times": {"this_property": ["r²SCAN single point with band energies, 6 runs (20 atoms, 36 k-points): from 6 s (bands at 107 k-points) to 27 s (bands at 320 k-points) on 16 vCPUs, summing to 82 s.", "BoltzTraP2, band interpolation and Boltzmann transport (20 atoms, 7 bands, 675 irreducible k-points): 22 s on 4 vCPUs (Intel Xeon).", "Together these used 23 vCPU-minutes."]}}